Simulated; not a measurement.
{"formula": "V5Ga4", "space_group": "P6_3/mcm", "property": "magnetic ground state among collinear orders", "method": {"name": "r²SCAN", "program": "dft", "known_error": "On metals of V to Ni other than oxides and halides in our tests, it told rightly whether a magnet has a net moment or is an antiferromagnet in 82 of 96, made strong magnets' net moments 14% too large on average, and gave moments to 13 of 22 that have no magnetic order. Its competing phases and elements may have used any of our builds. Put on one zero, their energies agreed within 0.13 meV per atom in nine of ten, but about one magnetic run in fifty ended in another state."}, "notes": ["The moments are spins alone, and a site's is that within a sphere whose radius is about 0.4 of its atom's shortest bond.", "A label such as V1 counts that element's sites, in the structure's order.", "Plain r²SCAN's moments in the antiferromagnetic metals that we tested were about right where the measured ones are large, but 1 to 2 μB too high where those are about 2 μB or less. Plain r²SCAN also gives moments, small or large, to many metals that have no magnetic order."], "caution": "Some of these results are doubtful; see the notes after them.", "structure": {"cell": {"a": 7.592, "c": 5.16}, "sites": [["V", "4d", "1/3", "2/3", 0], ["V", "6g", 0.2838, 0, 0.25], ["Ga", "2b", 0, 0, 0], ["Ga", "6g", 0.6153, 0, 0.25]], "relaxed_in": "r²SCAN", "starting_structure": "a guess, made by putting other elements into another crystal's structure, and relaxing or resizing it with learned potentials"}, "values": {"magnetic_order": "antiferromagnetic", "kind_of_order_is_decided_in_this_method": true, "net_moment_μB_per_formula_unit": 0.0, "list_of_orders": [{"order": "the ground state's order (spins opposed in all of the V1–V1 pairs at 2.58 Å, half of the V1–V2 pairs at 3.00 Å, all of the V2–V2 pairs at 3.36 Å and all at 4.14 Å)", "energy_meV_per_magnetic_atom": -9.0}, {"order": "spins opposed in none of the V1–V1 pairs at 2.58 Å, all of the V1–V2 pairs at 3.00 Å, none of the V2–V2 pairs at 3.36 Å and none at 4.14 Å (1.1 μB on V)", "energy_meV_per_magnetic_atom": 0}, {"order": "spins opposed in all of the V1–V1 pairs at 2.58 Å, half of the V1–V2 pairs at 3.00 Å, 2/3 of the V2–V2 pairs at 3.36 Å and none at 4.14 Å (0.7 to 1.1 μB on V)", "energy_meV_per_magnetic_atom": 3.3}]}, "ground_state": {"method": "r²SCAN", "program": "dft", "energy_above_hull_meV_per_atom": 43}, "notes_on_the_results": {"notes": ["By their coarse meshes of k-points, the list's energies can be several meV off.", "With no atom moved, an order that alternates from cell to cell lies 6.1 meV per V lower than the order that the search found.", "Spins are opposed in all of the V1–V1 pairs at 2.58 Å and in half of the V1–V2 pairs at 3.03 Å. The spins form (001) layers 1.3 Å apart, two up and two down.", "This is the lowest state found from 52 collinear starts. The list's distances and energies, per V, are from rougher runs with fewer k-points, on the structure relaxed from parallel spins. With the two compared states relaxed and with the full k-points, this state lies 19.9 meV per V below the state that parallel spins led to. Some spins of a parallel start turned over by themselves, so there is no relaxed parallel state to compare with. The list leaves out further states, from +3.7 up.", "In its magnetic order, a distortion shifts atoms by up to 0.05 Å, which is averaged out in the structure that is given."]}}